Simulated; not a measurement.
{"material": "amorphous Si₈₄Ti₁₀Y₆ oxynitride with 28% N", "family": "silicate, aluminate and oxynitride glasses", "design": {"Al": 0, "Mg": 0, "Sr": 0, "La": 0, "Y": 6, "Sc": 0, "Ta": 0, "Ti": 10, "nitrogen": 28}, "nominal_atomic_percent": {"Si": 30.79, "Ti": 3.67, "Y": 2.2, "O": 45.61, "N": 17.74}, "method": "One small cell of this glass, which a learned potential quenched from the melt. r²SCAN in the DFT code relaxed the atoms without spin, in a cell whose volume the potential had set, and HSE06 was run on the result. A gap lies between a cell's highest filled and lowest empty levels at Γ, so tail and defect states count. The formation energy is from the elements' crystals and O₂ and N₂ molecules, with no correction. The quench is many orders of magnitude faster than any real melt's, and the glass has no hydrogen or pores, so a deposited film may be denser or lighter. This composition may crystallise, unmix or lose nitrogen when it is really melted.", "check_against_measurements": "None of these values has been checked against measurements.", "atoms_in_the_cell": {"N": 14, "O": 36, "Si": 24, "Ti": 3, "Y": 2}, "shows_crystalline_order": false, "formation_energy_ev_per_atom": -2.379, "r2scan_gap_ev": 0.901, "hse06_gap_ev": 2.023, "relaxation": {"converged": true, "steps": 7, "energy_change_ev": -0.33, "largest_force_left_ev_per_angstrom": 0.054}, "structure_from_the_learned_potential": {"cubic_cell_side_angstrom": 10.177, "positions_angstrom": {"N": [[7.338, 1.673, 1.185], [4.579, 2.335, 0.007], [2.428, 1.336, 8.984], [6.322, 9.778, 5.418], [6.049, 5.235, 4.978], [9.92, 2.277, 2.522], [1.745, 2.507, 3.927], [1.944, 8.03, 5.269], [9.175, 9.126, 5.505], [1.965, 2.944, 0.949], [4.25, 9.573, 10.028], [3.665, 5.434, 3.544], [3.674, 0.505, 4.725], [0.363, 7.348, 3.402]], "O": [[3.039, 4.369, 8.806], [4.17, 3.166, 5.052], [5.421, 3.468, 2.315], [0.751, 10.078, 3.825], [6.065, 6.023, 2.346], [5.784, 6.625, 9.65], [8.173, 5.539, 8.91], [3.929, 4.933, 0.896], [7.862, 0.747, 7.197], [0.741, 4.845, 2.61], [5.751, 4.859, 7.882], [0.161, 0.598, 7.506], [3.168, 8.126, 2.031], [1.911, 0.104, 1.103], [2.43, 9.532, 7.352], [8.017, 9.938, 3.196], [0.396, 5.862, 9.838], [6.58, 4.063, 0.07], [4.483, 8.16, 4.253], [2.168, 1.99, 6.401], [3.457, 5.183, 6.242], [6.62, 9.048, 8.223], [7.282, 7.577, 4.134], [10.155, 3.878, 8.134], [3.874, 7.427, 7.476], [8.436, 5.451, 3.401], [9.559, 1.656, 5.218], [9.982, 1.314, 0.104], [1.369, 6.991, 7.677], [0.211, 5.164, 5.159], [9.716, 8.306, 9.191], [7.072, 9.264, 0.718], [5.098, 0.868, 7.831], [9.139, 3.731, 0.405], [2.038, 7.975, 9.934], [5.531, 0.002, 2.767]], "Si": [[3.089, 1.978, 4.897], [6.954, 0.138, 2.022], [5.977, 2.826, 0.914], [6.94, 6.008, 3.8], [4.777, 5.018, 2.3], [4.473, 4.775, 4.94], [10.031, 5.76, 3.685], [9.528, 4.713, 9.342], [7.691, 9.041, 4.575], [1.197, 3.323, 2.48], [9.002, 2.313, 1.126], [9.241, 0.481, 6.276], [1.507, 1.425, 0.264], [4.909, 9.747, 4.288], [6.307, 0.041, 7.064], [0.477, 8.583, 4.506], [2.442, 7.991, 6.865], [0.774, 7.3, 9.207], [2.836, 8.985, 0.726], [0.346, 1.457, 3.882], [3.333, 3.634, 0.098], [1.812, 0.818, 7.496], [6.63, 5.263, 9.196], [4.15, 0.964, 9.224]], "Ti": [[5.77, 8.462, 9.771], [4.132, 5.638, 7.895], [2.966, 7.321, 3.678]], "Y": [[8.624, 9.996, 9.248], [1.34, 4.265, 6.609]]}}, "structure_relaxed_by_dft": {"cubic_cell_side_angstrom": 10.177, "positions_angstrom": {"N": [[7.326, 1.712, 1.237], [4.581, 2.354, 10.171], [2.422, 1.317, 8.985], [6.326, 9.747, 5.417], [6.08, 5.171, 4.923], [9.932, 2.278, 2.528], [1.754, 2.514, 3.923], [1.949, 7.954, 5.237], [9.192, 9.129, 5.513], [1.964, 2.939, 0.958], [4.251, 9.582, 10.026], [3.663, 5.435, 3.564], [3.678, 0.476, 4.762], [0.28, 7.396, 3.318]], "O": [[2.982, 4.379, 8.824], [4.173, 3.141, 5.042], [5.384, 3.447, 2.34], [0.781, 10.08, 3.857], [6.062, 6.018, 2.341], [5.864, 6.719, 9.791], [8.164, 5.561, 8.944], [3.935, 4.929, 0.908], [7.861, 0.748, 7.2], [0.756, 4.865, 2.542], [5.694, 4.978, 7.995], [0.144, 0.607, 7.511], [3.202, 8.104, 2.01], [1.904, 0.09, 1.1], [2.382, 9.516, 7.336], [8.029, 9.949, 3.22], [0.395, 5.85, 9.84], [6.569, 4.108, 0.132], [4.502, 8.131, 4.247], [2.156, 1.969, 6.396], [3.445, 5.138, 6.233], [6.628, 9.082, 8.26], [7.304, 7.564, 4.123], [10.1, 3.887, 8.116], [3.868, 7.431, 7.455], [8.439, 5.421, 3.352], [9.582, 1.682, 5.229], [9.973, 1.313, 0.112], [1.378, 6.953, 7.662], [0.235, 5.203, 5.068], [9.764, 8.295, 9.151], [7.112, 9.316, 0.745], [5.102, 0.875, 7.819], [9.126, 3.738, 0.415], [2.063, 7.954, 9.918], [5.524, 10.165, 2.773]], "Si": [[3.093, 1.958, 4.895], [6.957, 0.16, 2.074], [5.965, 2.852, 0.944], [6.959, 5.985, 3.779], [4.78, 5.017, 2.323], [4.511, 4.737, 4.934], [10.022, 5.796, 3.601], [9.516, 4.715, 9.34], [7.722, 9.01, 4.591], [1.187, 3.335, 2.49], [8.991, 2.328, 1.149], [9.237, 0.491, 6.26], [1.504, 1.427, 0.276], [4.901, 9.721, 4.302], [6.311, 0.043, 7.047], [0.494, 8.555, 4.475], [2.434, 7.975, 6.837], [0.81, 7.26, 9.186], [2.829, 8.968, 0.732], [0.364, 1.452, 3.891], [3.313, 3.657, 0.098], [1.799, 0.809, 7.487], [6.62, 5.337, 9.283], [4.158, 0.978, 9.219]], "Ti": [[5.801, 8.52, 9.813], [4.036, 5.626, 7.855], [3.0, 7.295, 3.668]], "Y": [[8.671, 9.956, 9.224], [1.246, 4.229, 6.507]]}}, "run_times": ["a learned potential's quench at 7 K/ps in LAMMPS, 4 melts to a run, 4 runs (401 atoms): 3,124 to 5,419 s each on 4 vCPUs (AMD EPYC).", "a learned potential's quench of 6 small cells in LAMMPS (79 atoms): 187 s on 4 vCPUs (AMD EPYC).", "r²SCAN relaxation, 6 runs (79 to 82 atoms): 28 to 158 s each on 16 vCPUs (AMD EPYC, Intel Xeon).", "r²SCAN single point, 6 runs (79 to 82 atoms): 7 to 11 s each on 16 vCPUs (Intel Xeon).", "HSE06 single point, 6 runs (79 to 82 atoms): 19 to 37 s each on 16 vCPUs (Intel Xeon)."]}